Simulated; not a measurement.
{"formula": "S4At2O15", "space_group": "P1", "property": "orbital make-up of the electronic states", "method": {"name": "r²SCAN+rVV10, with Löwdin's projections of the states", "program": "our DFT code", "known_error": "In our tests on 61 crystals, our DFT code and VASP agreed within 0.05 eV on a centre and 1 point on a share nine times in ten, but another choice of orbitals often changes a share by 10 to 60% of itself, and typically moves a centre by 0.1 eV, or by 0.3 for an early metal's d and 0.7 for a metal's p."}, "notes": ["Our DFT code projects the states on free atoms' orbitals, made orthogonal by Löwdin's method, and our own script averages over energy, so counts and shares are approximate.", "A shell's centre is the mean energy of the middle 80% of its filled states, over all its element's atoms, and its marks are the means around their 10% and 90% points. Its count includes its share of the bonds, so a formally empty shell has one too.", "What a shell has below the lowest energy that is counted, as in the 2s bands of N, O and F, is left out, so its count can be short.", "Energies are from the valence-band top, and states are counted down to −12 eV. A shell may have gaps between its marks, so its centre is a mean and needn't be a level. Weight in a distant band can pull a mark far out, and the centre too.", "The shares of the highest filled and the lowest empty state are means over any states that are degenerate with them. Those within 0.3 eV can differ, since a flatter band nearby can outweigh that state.", "The rest of the states lies in shells that aren't named, such as most elements' outer s, or in no orbital, as between the atoms.", "These states are calculated without spin–orbit coupling, which would split At 6p.", "The remaining notes are on the crystal's structure and ground state.", "Nearly all the compounds of At from which the hull is built are copies of like elements' compounds, so a missing competing phase is likelier than usual.", "Spin–orbit coupling, left out unless a result names it, is strong in At. In our r²SCAN tests it raised four astatides' formation energies by 0.2 eV per At atom, lowered KAtF₄'s by as much, and narrowed the astatides' gaps by up to 0.9 eV.", "The gap in r²SCAN+rVV10 is typically 20 to 30% too narrow, by our tests."], "values": {"filled_shells": {"S 3p": {"electrons_per_atom": 1.3, "centre_eV": -6.76, "lower_mark_eV": -10.0, "upper_mark_eV": -3.6}, "At 6p": {"electrons_per_atom": 3.2, "centre_eV": -2.98, "lower_mark_eV": -9.0, "upper_mark_eV": -0.1}, "O 2p": {"electrons_per_atom": 4.8, "centre_eV": -3.61, "lower_mark_eV": -7.7, "upper_mark_eV": -1.3}}, "shares_within_0.3_eV_of_the_valence_band_top_percent": {"At 6p": 68, "O 2p": 28, "S 3p": 1, "the rest": 3}, "shares_within_0.3_eV_of_the_conduction_band_bottom_percent": {"At 6p": 62, "O 2p": 21, "S 3p": 3, "the rest": 14}, "shares_of_the_highest_filled_state_percent": {"At 6p": 64, "O 2p": 32, "the rest": 4}, "shares_of_the_lowest_empty_state_percent": {"At 6p": 63, "O 2p": 20, "S 3p": 3, "the rest": 15}}, "structure": {"cell": {"a": 5.308, "b": 6.642, "c": 9.104, "alpha": 96.43, "beta": 95.76, "gamma": 108.38}, "sites": [["S", "1a", 0, 0, 0], ["S", "1a", 0.1677, 0.5301, 0.6278], ["S", "1a", 0.5632, 0.0468, 0.4004], ["S", "1a", 0.8325, 0.5576, 0.0443], ["At", "1a", 0.2995, 0.0472, 0.7167], ["At", "1a", 0.5068, 0.5369, 0.3273], ["O", "1a", 0.0503, 0.0749, 0.1564], ["O", "1a", 0.0872, 0.5479, 0.0165], ["O", "1a", 0.1575, 0.4894, 0.4601], ["O", "1a", 0.248, 0.9686, 0.9449], ["O", "1a", 0.2955, 0.3923, 0.699], ["O", "1a", 0.3196, 0.0476, 0.4737], ["O", "1a", 0.3834, 0.755, 0.6802], ["O", "1a", 0.467, 0.8409, 0.2851], ["O", "1a", 0.5883, 0.3872, 0.9904], ["O", "1a", 0.6132, 0.2207, 0.3077], ["O", "1a", 0.7852, 0.052, 0.5051], ["O", "1a", 0.7805, 0.7564, 0.9733], ["O", "1a", 0.8531, 0.6275, 0.2142], ["O", "1a", 0.8754, 0.1009, 0.8982], ["O", "1a", 0.9098, 0.524, 0.6636]], "relaxed_in": "r²SCAN+rVV10", "starting_structure": "a guess, made by putting other elements into another crystal's structure, with its cell estimated from like compounds, by learned potentials and a fit to DFT's volumes"}, "ground_state": {"method": "r²SCAN+rVV10", "program": "our DFT code", "energy_above_hull_meV_per_atom": 0, "magnetic_order": "none"}, "run_times": {"this_property": ["Our DFT code, r²SCAN+rVV10 single point with density of states (21 atoms, 60 k-points, 693-point k-mesh for the density of states): 77 s on 16 vCPUs (AMD EPYC)."]}}